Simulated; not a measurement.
{"series": "Ordered monolayers: R = butyl; bare Ir(111); 4.49 molecules per nm²", "what_changes": "the head", "about": "These values are gathered from the members' own records, and the series may have further members that aren't given here. A pair of members is compared in the methods that have both. The methods disagree on it if two put it in opposite orders, each by more than any stated margin, and it's otherwise too close to tell if one is within that margin. Signs are counted likewise. A percentage is null where the mean size is within the margin. Agreement between methods doesn't show that they're right.", "quantities": [{"quantity": "the energy of the equation, per molecule, in eV"}, {"quantity": "the change of work function, in eV", "members": [{"member": "R–COOH → RCOO* + ½ H₂", "r²SCAN+rVV10": -2.12, "optB88-vdW": -2.06, "BEEF-vdW": -1.95}, {"member": "R–C≡CH → RCC* + ½ H₂", "r²SCAN+rVV10": -1.89, "optB88-vdW": -1.86, "BEEF-vdW": -1.75}, {"member": "R–NH₂ → RNH₂*", "r²SCAN+rVV10": -3.41, "optB88-vdW": -3.35, "BEEF-vdW": -3.28}, {"member": "R–OH → RO* + ½ H₂", "r²SCAN+rVV10": -1.22, "optB88-vdW": -1.2, "BEEF-vdW": -1.07}, {"member": "R–SH → RS* + ½ H₂", "r²SCAN+rVV10": -2.09, "optB88-vdW": -2.06, "BEEF-vdW": -1.95}, {"member": "R–SO₃H → RSO₃* + ½ H₂", "r²SCAN+rVV10": -1.64, "optB88-vdW": -1.64, "BEEF-vdW": -1.5}], "agreement": {"margin": 0.3}}]}